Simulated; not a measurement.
{"reaction": "HN(CH3)2 + SiH(OSiH3)3 → H2 + Si(OSiH3)3(N(CH3)2)", "site": "SiH(OSiH3)3 stands for a hydride. The surface is silica.", "what": "Exchange. It breaks H–N and Si–H, and makes H–H and Si–N.", "about": "In area-selective deposition, unwanted growth often starts at a few sites or flaws of the surface that should stay bare. This is one first reaction at such a site, of a precursor, a fragment of one, an inhibitor, a co-reactant or a by-product. The second reactant is a small molecule that stands for one site of a surface, and its other groups only cap the bonds that would go on into the solid. It's free in the gas, so it lacks the solid's stiffness, crowding and neighbouring sites, and a cap that bends round and binds can set a value or a trend. Each molecule is taken as a monomer, though some dimerise, as many of Al's do. The entropies and rates are those of two free molecules, so they don't give a chance of sticking to a surface. The reaction was listed by rule, so the same pair may react faster in another way, and its molecules may never have been made. A complex may be held by a cap, and needn't be the lowest. Formulas show which atoms were joined at the start, and no multiple bonds.", "method": {"program": "PySCF 2.15.1, in Gaussian basis sets with density fitting. Elements beyond Kr have scalar-relativistic core potentials, and lighter ones no relativity.", "search": "The learned potential OrbMol-v2 searched each molecule's shapes, conformers and spins. It sought the path from random guesses with the bonds half made, and by drawing the free molecules together, and followed each saddle down on both sides. Isomers of one complex are taken to interconvert freely.", "structures": "The lowest few forms of each molecule and the lowest path's saddles were relaxed in ωB97X-D3(BJ), in def2-TZVP with def2-SVP on C and H. So were that path's intermediates, and the reactants' complex and the deepest one where the potential binds them by over 34 kJ/mol, in one whole spin. That functional also gave the harmonic vibrations (by finite differences), the dipoles, the Mayer bond orders and the Hirshfeld charges, whose free atoms are spherical, spin-restricted Hartree–Fock ones.", "energies": "Single points on those structures in def2-TZVPD, with no counterpoise correction. ωB97M-V is the main method, and each molecule has the spin that is lowest in it. Open shells are unrestricted, and so is a singlet saddle, pair's complex or molecule with a partly filled d shell, where ωB97X-D3(BJ) finds that lower. Those states were tested for stability only in that functional, from which the others start. The d⁰ molecules of Cr, Ru and Os were tested too, unless a doubt says otherwise, but are taken as open shells only where all four functionals prefer that by 8 kJ/mol or more, since exact exchange favours it. Other singlet molecules are restricted and untested. r²SCAN has no exact exchange, and usually puts barriers too low. Spin–orbit coupling is left out, but for the levels of free O, OH and halogen atoms, which are from separate first-order PBE0 runs in our DFT code.", "thermal_terms": "Ideal gases at 1 bar, of rigid rotors with unscaled harmonic vibrations, each in one conformer. The entropy of modes under about 100 cm⁻¹ is damped by Grimme's formula. All the methods share these terms.", "rates": "Transition-state theory from the free reactants over each saddle, with Eckart's tunnelling. That is in series with their meeting, as hard spheres 5 Å across, and with the products' parting, by detailed balance with such a meeting (or for a single product, with its falling apart at kT/h). They're forward rates, in the limit of high pressure, with any complex in a steady state. An error of 10 kJ/mol changes one eightfold at 300 °C. The shared entropies' error can be tenfold too, and isn't in the spread."}, "known_errors": ["Against measurements on small molecules, ωB97M-V missed three of our five marks. Its reaction enthalpies are off by 7 kJ/mol on average (8%) in 27 cases with no transition metal, which passed, and by 20 (24%) in 14 with one, which missed. Its 16 rates of abstraction are off threefold on average, which passed. Its 12 other rates are off twentyfold, and their changes between like cases by 106%, which missed. The worst are its only two of transition metals: Ti(NMe2)4 with NH3 is ten million times too slow, for no known reason, and Fe(CO)4 with H2, which changes spin, 20,000 times too fast. Its 20 activation energies are off by 7 kJ/mol (42%), which missed. In that order CCSD(T), which lacks that Ti case, is off by 6%, 16%, elevenfold, eightfold and 21%. Four more cases have no calculated rate. Nearly all the rates are of silanes and germanes, and none is of Mo, W, Ru, Rh or Ir, nor of an exchange between centres, a silylation, an addition to an oxo or a transfer of O.", "In 47 random cases with a rate, most of them small, a separate search from other random starts gave one over ten times higher in 1 (2%), by 300,000 times, and over ten times lower in 2.", "DFT refines only the potential's lowest saddle for a stage, unless that fails. ", "No site's model was checked against a measurement on a surface. So a small difference between two sites may be chance."], "molecules": {"HN(CH3)2": {"spin": "singlet", "reacting_bonds": ["H–N 1.01 Å, order 0.98"], "dipole_D": 1.07, "symmetry_number": 1}, "SiH(OSiH3)3": {"spin": "singlet", "reacting_bonds": ["Si–H 1.47 Å, order 0.97"], "charges_e": ["Si +0.56"], "dipole_D": 0.9, "symmetry_number": 3}, "H2": {"spin": "singlet", "reacting_bonds": ["H–H 0.76 Å, order 1.00"], "dipole_D": 0.0, "symmetry_number": 2}, "Si(OSiH3)3(N(CH3)2)": {"spin": "singlet", "reacting_bonds": ["Si–N 1.69 Å, order 1.21"], "charges_e": ["Si +0.57"], "dipole_D": 1.27, "symmetry_number": 1}}, "reaction_enthalpy_at_298_K_kJ_mol": {"ωB97M-V": -68.4, "PW6B95-D3(BJ)": -64.3, "PBE0-D3(BJ)": -64.2, "r²SCAN-D4": -71.7, "range": "7.5 kJ/mol, 11% of their mean size", "signs": "agree"}, "of_which_zero_point_kJ_mol": -21.9, "reaction_entropy_at_298_K_J_mol_K": -40.5, "ωB97M-V_reaction_free_energy_at_1_bar_kJ_mol": {"100 °C": -52.8, "200 °C": -48.5, "300 °C": -44.5, "400 °C": -40.7}, "paths": [{"whole_spin": "singlet", "tries": 296, "path": "The lowest found. A lower one may exist.", "stages": [{"saddle_between": "the reactants' complex and the products' complex, by descents in DFT", "imaginary_mode_cm-1": "799i", "enthalpy_over_the_free_reactants_at_298_K_kJ_mol": {"ωB97M-V": 101.1, "PW6B95-D3(BJ)": 103.5, "PBE0-D3(BJ)": 90.6, "r²SCAN-D4": 92.0, "range": "12.9 kJ/mol, 13% of their mean size", "signs": "agree"}, "of_which_zero_point_kJ_mol": -5.5, "entropy_at_298_K_J_mol_K": -197.5, "parting": ["H–N 1.13 Å, order 0.59", "Si–H 2.27 Å, order 0.22"], "forming": ["H–H 1.28 Å, order 0.42", "Si–N 1.83 Å, order 0.80"], "charge_on_the_first_reactants_atoms_e": 0.31, "structure_Å": "C 0.00 0.00 0.00; H -0.06 -0.30 -1.06; H 0.81 -0.55 0.49; H 0.20 1.08 0.07; N -1.27 -0.32 0.67; H -1.40 -1.42 0.92; C -2.45 0.26 0.01; H -2.47 -0.05 -1.05; H -2.41 1.36 0.06; H -3.36 -0.09 0.50; Si -3.53 -1.82 3.22; H -4.71 -1.44 4.05; H -4.06 -2.24 1.90; H -2.81 -2.90 3.93; O -2.69 -0.38 3.14; Si -1.25 -0.06 2.49; H -1.50 -2.23 1.90; O -1.09 1.56 2.58; Si -2.03 2.74 3.25; H -3.35 2.78 2.57; H -2.23 2.50 4.70; H -1.33 4.03 3.05; O 0.10 -0.68 3.11; Si 0.63 -2.25 3.20; H -0.30 -3.15 3.93; H 1.87 -2.14 4.01; H 1.02 -2.79 1.88"}]}], "rates": {"°C": [100, 200, 300, 400], "log10_rate_constant_cm3_per_molecule_and_s": {"ωB97M-V": [-30.6, -27.5, -25.3, -23.8], "PW6B95-D3(BJ)": [-31.0, -27.7, -25.5, -24.0], "PBE0-D3(BJ)": [-29.2, -26.3, -24.4, -23.0], "r²SCAN-D4": [-29.4, -26.5, -24.5, -23.1], "range": [1.8, 1.4, 1.1, 1.0]}, "ωB97M-V_log10_chance_per_collision": [-21.2, -18.1, -16.0, -14.5], "ωB97M-V_limited_at_300_°C_by": "a saddle", "ωB97M-V_tunnelling_factor_at_the_highest_saddle": [1.5, 1.3, 1.2, 1.1]}, "run_times": ["search over shapes, conformers and spins, with the learned potential OrbMol-v2, 3 runs (2 to 17 atoms): 12 to 73 s each on 4 vCPUs (AMD EPYC, Intel Xeon).", "ωB97X-D3(BJ) relaxations and vibrations, and single points in four functionals, in PySCF, 2 runs (2 to 10 atoms): 8 to 95 s each on 4 vCPUs (AMD EPYC).", "ωB97X-D3(BJ) relaxations and vibrations, and single points in four functionals, in PySCF (17 atoms): 1,118 s on 8 vCPUs (AMD EPYC).", "search over shapes, conformers and spins, with the learned potential OrbMol-v2 (25 atoms): 79 s on 16 vCPUs (Intel Xeon).", "ωB97X-D3(BJ) relaxations and vibrations, and single points in four functionals, in PySCF (25 atoms): 3,563 s on 16 vCPUs (AMD EPYC).", "search for a reaction's path, with the learned potential OrbMol-v2, 2 runs (27 atoms): 1,541 to 1,732 s each on 16 vCPUs (AMD EPYC).", "ωB97X-D3(BJ) saddle search and vibrations, and single points in four functionals, in PySCF (27 atoms): 7,145 s on 16 vCPUs (AMD EPYC)."]}